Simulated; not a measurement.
{"material": "amorphous Ge₃₈As₁₅S₄₇", "family": "chalcogenide glasses", "design": {"Ge": 38, "As": 15, "Sb": 0, "Si": 0, "Ga": 0, "chalcogens": {"S": 100}}, "nominal_atomic_percent": {"Ge": 38, "As": 15, "S": 47.0}, "method": "One small cell of this glass, which a learned potential quenched from the melt. r²SCAN-D3 in the DFT code relaxed the atoms without spin, in a cell whose volume the potential had set, and HSE06 was run on the result. A gap lies between a cell's highest filled and lowest empty levels at Γ. The gap without tail states leaves about four orbitals per hundred atoms out of each band. The formation energy is from the elements' crystals, with no correction. The quench is many orders of magnitude faster than any real melt's, and the glass has no hydrogen or pores, so a deposited film may be denser or lighter. This composition may crystallise or unmix when it is really melted. In tests r²SCAN-D3 lowered the potential's resting cells by 20 to 75 meV/atom, so the potential's structures are approximate.", "check_against_measurements": "None of these values has been checked against measurements.", "atoms_in_the_cell": {"As": 12, "Ge": 30, "S": 37}, "shows_crystalline_order": false, "formation_energy_ev_per_atom": -0.141, "r2scan_gap_ev": 0.779, "r2scan_gap_without_tail_states_ev": 1.788, "hse06_gap_ev": 1.144, "hse06_gap_without_tail_states_ev": 2.28, "relaxation": {"converged": true, "steps": 19, "energy_change_ev": -1.998, "largest_force_left_ev_per_angstrom": 0.048}, "structure_from_the_learned_potential": {"cubic_cell_side_angstrom": 12.633, "positions_angstrom": {"As": [[10.74, 11.557, 10.561], [10.63, 0.021, 0.179], [4.705, 7.762, 5.971], [6.159, 8.287, 4.013], [7.178, 4.05, 10.366], [9.031, 8.665, 0.333], [1.895, 0.442, 1.177], [12.282, 1.678, 11.847], [3.907, 10.111, 5.964], [2.774, 6.571, 4.762], [5.961, 10.702, 4.656], [8.53, 7.302, 7.438]], "Ge": [[5.536, 2.697, 11.734], [1.962, 10.876, 11.176], [11.311, 5.934, 5.521], [2.374, 3.226, 6.438], [8.498, 9.612, 8.375], [2.823, 1.221, 8.929], [4.624, 10.269, 1.021], [0.845, 7.041, 12.133], [2.038, 9.9, 4.358], [5.291, 1.945, 6.578], [12.093, 3.877, 0.354], [2.997, 0.364, 3.538], [7.022, 6.176, 11.504], [2.607, 2.783, 1.388], [10.527, 3.721, 6.677], [8.789, 10.003, 10.842], [11.565, 1.297, 6.746], [9.889, 10.788, 6.627], [2.529, 9.104, 2.03], [8.413, 7.942, 5.031], [5.588, 11.241, 9.867], [10.602, 2.421, 10.216], [7.169, 4.298, 1.639], [12.489, 11.167, 4.65], [3.841, 7.462, 9.927], [9.646, 4.727, 0.871], [11.428, 9.053, 0.389], [10.049, 0.5, 3.769], [5.025, 0.988, 9.967], [7.774, 3.186, 4.714]], "S": [[9.653, 2.831, 3.545], [3.77, 2.565, 3.272], [9.412, 0.378, 6.11], [5.082, 11.751, 2.802], [4.584, 4.027, 6.602], [6.444, 2.202, 1.079], [3.051, 7.371, 12.166], [1.249, 12.414, 9.521], [7.027, 11.209, 11.595], [12.136, 10.94, 6.911], [6.188, 7.798, 10.301], [12.395, 0.913, 4.518], [9.667, 6.402, 3.968], [0.333, 5.086, 11.268], [1.074, 7.982, 5.182], [3.516, 3.647, 12.171], [9.286, 6.638, 11.901], [8.255, 3.905, 6.765], [3.312, 0.759, 6.687], [6.492, 1.341, 4.806], [12.336, 8.63, 10.986], [8.984, 3.293, 11.648], [0.905, 4.077, 2.057], [11.908, 11.087, 1.245], [3.622, 12.245, 12.527], [9.659, 0.531, 9.413], [9.58, 9.838, 4.59], [3.69, 9.943, 9.815], [10.999, 4.145, 8.885], [3.343, 7.045, 2.657], [6.554, 1.487, 8.338], [5.968, 6.037, 0.794], [1.926, 3.225, 8.744], [10.761, 7.346, 7.315], [6.554, 4.765, 3.752], [12.454, 7.401, 1.505], [6.485, 10.491, 7.934]]}}, "structure_relaxed_by_dft": {"cubic_cell_side_angstrom": 12.633, "positions_angstrom": {"As": [[10.756, 11.851, 10.583], [10.607, 0.157, 0.238], [4.52, 7.769, 6.189], [5.946, 8.151, 4.186], [7.3, 4.014, 10.434], [8.882, 8.74, 12.534], [1.944, 0.245, 1.227], [12.406, 1.711, 11.976], [3.556, 10.049, 5.897], [2.759, 6.298, 5.099], [5.706, 10.586, 4.677], [8.426, 7.442, 7.589]], "Ge": [[5.64, 2.687, 11.88], [1.799, 10.963, 10.935], [11.185, 6.159, 5.777], [2.646, 3.338, 6.102], [8.306, 9.777, 8.39], [2.888, 1.546, 8.795], [4.631, 9.906, 0.926], [0.804, 6.994, 12.172], [1.639, 9.599, 4.405], [5.544, 2.07, 6.672], [12.096, 3.773, 0.73], [3.177, 0.04, 3.479], [6.903, 6.196, 11.462], [2.77, 2.531, 1.472], [10.892, 3.516, 6.791], [8.729, 10.423, 10.739], [12.162, 0.529, 6.255], [9.724, 10.945, 6.691], [2.9, 8.739, 2.504], [8.246, 8.063, 5.188], [5.396, 11.356, 9.774], [10.804, 2.673, 10.34], [7.45, 4.414, 1.702], [11.868, 10.415, 4.146], [3.595, 7.54, 9.974], [9.804, 5.151, 0.75], [11.3, 9.012, 0.076], [9.668, 0.517, 3.731], [5.028, 1.161, 9.957], [8.001, 3.347, 4.783]], "S": [[9.825, 2.88, 3.614], [3.953, 2.233, 3.324], [9.711, 0.543, 6.247], [5.245, 11.529, 2.622], [4.855, 4.138, 6.654], [6.649, 2.229, 1.137], [2.93, 7.614, 12.266], [1.377, 0.066, 9.406], [6.871, 11.425, 11.471], [11.971, 10.722, 6.651], [5.906, 7.775, 10.305], [12.108, 0.155, 3.84], [9.793, 6.836, 4.101], [0.526, 4.899, 11.622], [0.982, 7.605, 5.524], [3.612, 3.601, 12.274], [9.057, 6.938, 11.203], [8.635, 4.104, 6.772], [3.62, 0.869, 6.647], [6.789, 1.43, 4.94], [12.251, 8.337, 10.794], [9.077, 3.4, 11.774], [1.017, 3.627, 2.358], [11.858, 10.998, 0.988], [3.467, 11.853, 12.515], [9.841, 0.871, 9.376], [8.853, 10.227, 4.741], [3.573, 9.984, 9.646], [11.029, 4.374, 8.973], [3.141, 6.561, 2.902], [6.687, 1.544, 8.485], [6.159, 6.157, 0.891], [1.863, 3.426, 8.387], [10.675, 7.578, 7.496], [6.685, 4.822, 3.792], [12.432, 7.642, 1.46], [6.359, 10.699, 7.855]]}}, "run_times": ["a learned potential's quench at 0.5 K/ps in LAMMPS, 4 melts to a run, 4 runs (400 atoms): 5,327 to 8,624 s each on 4 vCPUs (AMD EPYC, Intel Xeon).", "a learned potential's quench of 6 small cells in LAMMPS (79 atoms): 218 s on 4 vCPUs (AMD EPYC).", "r²SCAN-D3 relaxation, 6 runs (79 to 81 atoms): 66 to 331 s each on 16 vCPUs (AMD EPYC, Intel Xeon).", "r²SCAN-D3 single point, 6 runs (79 to 81 atoms): 7 to 19 s each on 16 vCPUs (AMD EPYC, Intel Xeon).", "HSE06 single point, 6 runs (79 to 81 atoms): 19 to 56 s each on 16 vCPUs (AMD EPYC, Intel Xeon)."]}